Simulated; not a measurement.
{"reaction": "WF6 + Si(OH)3(Si(OH)3) → W(Si(OH)3)F5 + SiF(OH)3", "site": "Si(OH)3(Si(OH)3) stands for an oxygen vacancy, which is an Si–Si bond. The surface is silica.", "what": "Exchange. It breaks W–F and Si–Si, and makes W–Si and Si–F.", "about": "In area-selective deposition, unwanted growth often starts at a few sites or flaws of the surface that should stay bare. This is one first reaction at such a site, of a precursor, a fragment of one, an inhibitor, a co-reactant or a by-product. The second reactant is a small molecule that stands for one site of a surface, and its other groups only cap the bonds that would go on into the solid. It's free in the gas, so it lacks the solid's stiffness, crowding and neighbouring sites, and a cap that bends round and binds can set a value or a trend. Each molecule is taken as a monomer, though some dimerise, as many of Al's do. The entropies and rates are those of two free molecules, so they don't give a chance of sticking to a surface. The reaction was listed by rule, so the same pair may react faster in another way, and its molecules may never have been made. A complex may be held by a cap, and needn't be the lowest. Formulas show which atoms were joined at the start, and no multiple bonds.", "method": {"program": "PySCF 2.15.1, in Gaussian basis sets with density fitting. Elements beyond Kr have scalar-relativistic core potentials, and lighter ones no relativity.", "search": "The learned potential OrbMol-v2 searched each molecule's shapes, conformers and spins. It sought the path from random guesses with the bonds half made, and by drawing the free molecules together, and followed each saddle down on both sides. Isomers of one complex are taken to interconvert freely.", "structures": "The lowest few forms of each molecule and the lowest path's saddles were relaxed in ωB97X-D3(BJ), in def2-TZVP with def2-SVP on C and H. So were that path's intermediates, and the reactants' complex and the deepest one where the potential binds them by over 34 kJ/mol, in one whole spin. That functional also gave the harmonic vibrations (by finite differences), the dipoles, the Mayer bond orders and the Hirshfeld charges, whose free atoms are spherical, spin-restricted Hartree–Fock ones.", "energies": "Single points on those structures in def2-TZVPD, with no counterpoise correction. ωB97M-V is the main method, and each molecule has the spin that is lowest in it. Open shells are unrestricted, and so is a singlet saddle, pair's complex or molecule with a partly filled d shell, where ωB97X-D3(BJ) finds that lower. Those states were tested for stability only in that functional, from which the others start. The d⁰ molecules of Cr, Ru and Os were tested too, unless a doubt says otherwise, but are taken as open shells only where all four functionals prefer that by 8 kJ/mol or more, since exact exchange favours it. Other singlet molecules are restricted and untested. r²SCAN has no exact exchange, and usually puts barriers too low. Spin–orbit coupling is left out, but for the levels of free O, OH and halogen atoms, which are from separate first-order PBE0 runs in our DFT code.", "CCSD(T)": "On restricted Hartree–Fock orbitals with a frozen core, in def2-TZVPP, plus MP2's change on going to def2-QZVPP. It isn't extrapolated to a complete basis. Transition metals' outer s and p shells, and the d shells of Ga to Br and In to I, are correlated in these valence bases with no counterpoise correction, which overbinds their saddles and complexes (by up to 26 kJ/mol, or 39%, in a few tests in MP2).", "thermal_terms": "Ideal gases at 1 bar, of rigid rotors with unscaled harmonic vibrations, each in one conformer. The entropy of modes under about 100 cm⁻¹ is damped by Grimme's formula. All the methods share these terms."}, "known_errors": ["Against measurements on small molecules, ωB97M-V missed three of our five marks. Its reaction enthalpies are off by 7 kJ/mol on average (8%) in 27 cases with no transition metal, which passed, and by 20 (24%) in 14 with one, which missed. Its 16 rates of abstraction are off threefold on average, which passed. Its 12 other rates are off twentyfold, and their changes between like cases by 106%, which missed. The worst are its only two of transition metals: Ti(NMe2)4 with NH3 is ten million times too slow, for no known reason, and Fe(CO)4 with H2, which changes spin, 20,000 times too fast. Its 20 activation energies are off by 7 kJ/mol (42%), which missed. In that order CCSD(T), which lacks that Ti case, is off by 6%, 16%, elevenfold, eightfold and 21%. Four more cases have no calculated rate. Nearly all the rates are of silanes and germanes, and none is of Mo, W, Ru, Rh or Ir, nor of an exchange between centres, a silylation, an addition to an oxo or a transfer of O.", "In 47 random cases with a rate, most of them small, a separate search from other random starts gave one over ten times higher in 1 (2%), by 300,000 times, and over ten times lower in 2.", "DFT refines only the potential's lowest saddle for a stage, unless that fails. ", "No site's model was checked against a measurement on a surface. So a small difference between two sites may be chance."], "molecules": {"WF6": {"spin": "singlet", "reacting_bonds": ["W–F 1.84 Å, order 1.09"], "charges_e": ["W +0.99"], "dipole_D": 0.0, "symmetry_number": 24}, "Si(OH)3(Si(OH)3)": {"spin": "singlet", "reacting_bonds": ["Si–Si 2.32 Å, order 0.88"], "charges_e": ["Si +0.42"], "dipole_D": 0.12, "symmetry_number": 2}, "W(Si(OH)3)F5": {"spin": "singlet", "reacting_bonds": ["W–Si 2.56 Å, order 0.85"], "charges_e": ["W +0.80"], "dipole_D": 1.17, "symmetry_number": 1}, "SiF(OH)3": {"spin": "singlet", "reacting_bonds": ["Si–F 1.59 Å, order 1.14"], "charges_e": ["Si +0.59"], "dipole_D": 2.12, "symmetry_number": 1}}, "reaction_enthalpy_at_298_K_kJ_mol": {"ωB97M-V": -31.6, "PW6B95-D3(BJ)": -29.6, "PBE0-D3(BJ)": -17.6, "r²SCAN-D4": -11.3, "CCSD(T)": -33.2, "range": "21.9 kJ/mol, 89% of their mean size", "signs": "agree"}, "of_which_zero_point_kJ_mol": 0.3, "reaction_entropy_at_298_K_J_mol_K": 34.7, "ωB97M-V_reaction_free_energy_at_1_bar_kJ_mol": {"100 °C": -44.4, "200 °C": -47.8, "300 °C": -51.1, "400 °C": -54.3}, "paths": [{"whole_spin": "singlet", "tries": 638, "path": "The lowest found, which DFT didn't confirm whole, so it has no rate. A lower one may exist.", "stages": [{"no_saddle_in_DFT": "The potential has one between the reactants' complex and the products' complex. DFT converged no saddle from it.", "electronic_energy_of_the_potentials_saddle_over_the_free_reactants_kJ_mol": {"ωB97M-V": 117.8, "PW6B95-D3(BJ)": 96.3, "PBE0-D3(BJ)": 119.5, "r²SCAN-D4": 100.1, "range": "23.2 kJ/mol, 21% of their mean size", "signs": "agree"}}]}], "run_times": ["search over shapes, conformers and spins, with the learned potential OrbMol-v2, 4 runs (7 to 14 atoms): 15 to 67 s each on 4 vCPUs (AMD EPYC, Intel Xeon).", "ωB97X-D3(BJ) relaxations and vibrations, and single points in four functionals, in PySCF, 3 runs (7 to 14 atoms): 162 to 511 s each on 8 vCPUs (AMD EPYC).", "ωB97X-D3(BJ) relaxations and vibrations, and single points in four functionals, in PySCF (13 atoms): 1,757 s on 16 vCPUs (AMD EPYC).", "search for a reaction's path, with the learned potential OrbMol-v2, 2 runs (21 atoms): 2,650 to 3,197 s each on 16 vCPUs (AMD EPYC).", "ωB97X-D3(BJ) saddle search and vibrations, and single points in four functionals, in PySCF (21 atoms): 35,532 s on 32 vCPUs (Intel Xeon).", "ωB97X-D3(BJ) relaxation of a complex, in PySCF (21 atoms): 6,677 s on 32 vCPUs (Intel Xeon).", "CCSD(T) in a triple-zeta basis, and MP2 in that and a quadruple-zeta one, in PySCF, 2 runs (7 to 14 atoms): 630 to 1,543 s each on 16 vCPUs (AMD EPYC).", "CCSD(T) in a triple-zeta basis, and MP2 in that and a quadruple-zeta one, in PySCF (13 atoms): 3,707 s on 32 vCPUs (Intel Xeon).", "CCSD(T) in a triple-zeta basis, and MP2 in that and a quadruple-zeta one, in PySCF (8 atoms): 165 s on 8 vCPUs (AMD EPYC)."]}